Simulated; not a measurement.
{"material": "I4₁md NbP(001) on P6₃mc GaN(10-10)", "family": "metals on semiconductors and insulators", "design": {"substrate": "GaN", "film": "NbP", "fit": 1}, "method": "One abrupt interface between two stoichiometric slabs in vacuum, at 0 K, with the film strained to the substrate. The bulk runs that line the slabs up are on that build too, but HSE06's edges are from an earlier one, and keep the places that they have there against the middle of r²SCAN+rVV10's gap. Indices are on the axes of each space group's standard setting. Each crystal was relaxed beforehand in r²SCAN+rVV10 in VASP. The learned potential PET-MAD ranked its faces and endings, and with D3 chose the arrangement, and but for magnetic metals and some other magnets set the film's thinning and inner displacements and each slab's far face, which DFT holds as they are. On earlier builds of our DFT code (PAW, 480 eV, dipole correction), r²SCAN+rVV10 first relaxed up to 6 Å on each side of the interface, and the same atoms of each slab alone, for up to three pairs of endings. The reported pair is the one that then had the highest work of separation less the cost of its two cuts, which is the potential's less what the bare slabs gain in DFT. The (001) of NbP is cut with its metal outermost. Wherever its bare slab's outer plane isn't yet wholly of P, the method starts that slab again with its outer bilayer slid and turned over, so that each Nb lies over an atom of P in the next bilayer, and each P over one of Nb. The film is then joined to the substrate again. PET-MAD, with D3, tries 48 placings of the two relaxed slabs as rigid bodies, and r²SCAN+rVV10 relaxes the best. That cell ends 0.28 J/m² above the first, so the first is reported. In the reported joined cell, NbP's outer plane is still wholly of Nb. The other bare slab is the search's own, and may not be its lowest. Band edges are those of the unstrained bulk crystals in HSE06, plus any spin–orbit shift, lined up by the atoms' potentials in each slab's middle, and followed to the interface along any field there. The spin–orbit shifts of GaN are from r²SCAN in VASP.", "check_against_measurements": {"summary": "The barriers were compared with published measurements on 249 pairs, whatever face was measured and with a pair's two barriers related by its measured gap, and were 0.45 eV off for electrons and 0.53 for holes (root mean square), with the largest misses on wide gaps. Their differences between two substrates under one metal beat predicting none, though for electrons only narrowly without the gaps of over 5 eV, but those between two metals on one substrate didn't: they were 0.44 eV off against 0.38, though 70% of those measured at 0.2 eV or more had the right sign. The works were compared with those of 62 pairs, mostly from liquid drops on ceramics or glass and then raised by 28% (the median by which the solid metals' calculated surface energies exceed their liquids' measured surface tensions), and were 0.76 J/m² too high on average, most of all on nitrides, SiC and diamond, and their differences were worse than predicting none (1.04 against 0.54 J/m²). The dipole is unchecked. Where two metals' barriers were calculated to differ by 0.65 eV or more, the measured difference was typically a third of that, so a ranking of metals is the calculation's, and may not hold in real contacts. The 25 electron barriers that were calculated at 0.6 eV or less, with 1.5 eV or more for holes, were 0.5 eV too low on average. About a fifth of the library was added after this comparison: most of its magnets, ordered alloys and semimetals, every crystal of over 24 atoms, and those with Pr, Nd or a noble gas. Eleven electron barriers with those metals, seven of them Cr's, were then 0.77 eV off, or 0.43 without Cr on BN, which was 2.2 eV too low. Three more were stopped unfinished.", "properties": {"electron barrier": {"bar": "missed, with an error in a change of substrate of 0.63 eV, against a bar of 0.40 and 1.31 for predicting no change", "least_change_taken_as_resolved": "0.65 eV"}, "hole barrier": {"bar": "missed, with an error in a change of substrate of 0.80 eV, against a bar of 0.40 and 1.71 for predicting no change", "least_change_taken_as_resolved": "0.8 eV"}}, "failed": {"a barrier's change between two metals on one substrate": "an error of 0.44 eV, against a bar of 0.40 and 0.38 for predicting no change", "work of separation": "an error in a change of 1.04 J/m², against a bar of 0.45 and 0.54 for predicting no change"}}, "known_limit": "Against measurements of liquid metals on crystals with a gap, this method's works of separation did worse than predicting no change. They are those of ideal, clean faces, and can be many times the measured ones, above all on diamond, SiC and nitrides.", "warnings": ["Nothing tests how far the two crystals would react in time, or whether this interface could be grown. Other faces, endings or oxygen contents can give very different values."], "caution": "Some of these results are doubtful; see the notes after them.", "substrate": {"formula": "GaN", "space_group": "P6_3mc", "lattice_lengths_A": [3.182, 3.182, 5.183], "face": "(10-10)", "cells_in_the_ending": 1, "outer_planes_before_relaxing": "GaN, GaN at 0.9 Å, GaN at 2.8 Å", "on_the_relaxed_bare_face": "each element's outermost atom lies at a depth of 0.0 Å for N and 0.2 Å for Ga", "hse06_gap_eV": 3.2, "r2scan_rvv10_gap_without_spin_orbit_coupling_eV": 2.33, "spin_orbit_coupling_included": true, "bare_ionisation_energy_eV": 6.52, "bare_electron_affinity_eV": 3.32}, "film": {"formula": "NbP", "space_group": "I4_1md", "lattice_lengths_A": [3.334, 3.334, 11.399], "face": "(001)", "cells_in_the_ending": 1, "outer_planes_before_relaxing": "Nb, P at 0.9 Å, Nb at 2.8 Å", "on_the_relaxed_bare_face": "each element's outermost atom lies at a depth of 0.0 Å for P and 0.9 Å for Nb", "note": "The lattice lengths are the unstrained crystal's, and the bare levels the strained film's.", "bare_work_function_eV": 4.61}, "fit": "3 cells of NbP(001) on 2 of GaN(10-10), with [010] along [1-210], in 33.0 Å² and 86 atoms; the film is strained by +3.6% and −4.6% in the plane and +0.6% along its normal", "values": {"electron_barrier_eV": 1.18, "hole_barrier_eV": 2.02, "work_of_separation_J_per_m2": 1.48, "shortest_distance_across_A": 2.08, "interface_dipole_eV": 0.11}, "standard_errors": {}, "definitions": {"electron_barrier_eV": "The substrate's conduction edge less the Fermi level.", "hole_barrier_eV": "The Fermi level less the substrate's valence edge.", "work_of_separation_J_per_m2": "The energy to part the interface into two relaxed slabs, with the film still strained.", "shortest_distance_across_A": "The shortest distance between an atom of the substrate and one of the film.", "interface_dipole_eV": "How far joining raises the film's levels against the substrate's, from where a common vacuum level puts them."}, "search": ["the learned potential PET-MAD, with D3's dispersion, relaxed 32 placings, and has a work of separation of 3.17 J/m² for this one, against its own bare slabs", "GaN ends, before relaxing and in one cell of its face, in GaN, GaN at 0.9 Å, GaN at 2.8 Å", "NbP ends, before relaxing and in one cell of its face, in Nb, P at 0.9 Å, Nb at 2.8 Å"], "other_endings": [], "bonding": "shortest distance across 2.08 Å (Nb–N, the film's atom first); contacts within 1.17 times their covalent radii and 0.7 Å of both atoms' shortest: Nb–N 6.1 per nm² at 2.08–2.17 Å, Nb–Ga 9.1 per nm² at 2.60–2.83 Å", "structure": {"cell_A": [[3.182, 0.0, 0.0], [0.0, 10.366, 0.0], [0.0, 0.0, 46.08]], "symbols": "Ga N Ga N Ga N Ga N Ga N Ga N Ga N Ga N Ga N Ga N Ga N Ga N Ga N Ga N Ga N Ga N Ga N Ga N Ga N Ga N Ga N Ga N Ga N Ga N Ga N Ga N Ga N Ga N P Nb P Nb P Nb P Nb P Nb P Nb P Nb P Nb P Nb P Nb P Nb P Nb P Nb P Nb P Nb", "substrate_atoms": 56, "positions_from_the_learned_potential_A": [[3.18, 5.01, 7.31], [0.0, 3.22, 7.05], [1.59, 2.61, 7.86], [1.59, 0.66, 7.93], [1.59, 5.16, 9.83], [1.59, 3.22, 9.78], [0.0, 2.61, 10.68], [3.18, 0.65, 10.69], [3.18, 5.18, 12.53], [3.18, 3.23, 12.53], [1.59, 2.59, 13.45], [1.59, 0.64, 13.45], [1.59, 5.18, 15.29], [1.59, 3.23, 15.29], [0.0, 2.59, 16.21], [0.0, 0.64, 16.21], [3.18, 5.18, 18.04], [3.18, 3.23, 18.04], [1.59, 2.59, 18.96], [1.59, 0.64, 18.96], [1.59, 5.19, 20.81], [1.59, 3.24, 20.79], [0.0, 2.61, 21.69], [0.0, 0.66, 21.73], [0.0, 5.21, 23.62], [3.18, 3.24, 23.53], [1.59, 2.58, 24.47], [1.59, 0.54, 24.57], [3.18, 10.2, 7.31], [0.0, 8.41, 7.05], [1.59, 7.79, 7.86], [1.59, 5.84, 7.93], [1.59, 10.35, 9.83], [1.59, 8.41, 9.78], [0.0, 7.79, 10.68], [3.18, 5.83, 10.69], [3.18, 10.37, 12.53], [3.18, 8.41, 12.53], [1.59, 7.77, 13.45], [1.59, 5.82, 13.45], [1.59, 10.37, 15.29], [1.59, 8.41, 15.29], [0.0, 7.77, 16.21], [0.0, 5.82, 16.21], [3.18, 10.37, 18.04], [3.18, 8.41, 18.04], [1.59, 7.77, 18.96], [1.59, 5.82, 18.96], [1.59, 0.01, 20.8], [1.59, 8.42, 20.78], [0.0, 7.76, 21.66], [3.18, 5.81, 21.75], [0.0, 0.01, 23.56], [3.18, 8.44, 23.45], [1.59, 7.92, 24.4], [1.59, 5.9, 24.54], [0.0, 4.64, 39.03], [1.6, 2.92, 38.12], [1.6, 4.64, 36.21], [0.01, 2.92, 35.25], [1.6, 6.38, 33.32], [0.01, 4.65, 32.36], [3.18, 6.41, 30.48], [1.59, 4.69, 29.56], [3.18, 4.74, 27.58], [1.59, 2.92, 27.08], [0.0, 1.19, 39.03], [1.6, 9.83, 38.12], [1.6, 1.19, 36.21], [0.01, 9.83, 35.25], [1.6, 2.93, 33.32], [0.01, 1.2, 32.36], [3.18, 2.92, 30.48], [1.59, 1.16, 29.56], [3.18, 1.1, 27.6], [1.59, 9.88, 26.5], [0.0, 8.1, 39.03], [1.6, 6.37, 38.12], [1.6, 8.1, 36.21], [0.01, 6.37, 35.25], [1.6, 9.84, 33.32], [0.01, 8.11, 32.36], [3.18, 9.81, 30.49], [1.59, 8.12, 29.5], [3.18, 8.14, 27.51], [1.59, 6.37, 26.58]], "relaxed_positions_A": [[3.18, 5.01, 7.31], [0.0, 3.22, 7.05], [1.59, 2.61, 7.86], [1.59, 0.66, 7.93], [1.59, 5.16, 9.83], [1.59, 3.22, 9.78], [0.0, 2.61, 10.68], [3.18, 0.65, 10.69], [3.18, 5.18, 12.53], [3.18, 3.23, 12.53], [1.59, 2.59, 13.45], [1.59, 0.64, 13.45], [1.59, 5.18, 15.29], [1.59, 3.23, 15.29], [0.0, 2.59, 16.21], [0.0, 0.64, 16.21], [3.18, 5.18, 18.04], [3.18, 3.23, 18.04], [1.59, 2.59, 18.96], [1.59, 0.64, 18.96], [1.59, 5.19, 20.81], [1.59, 3.24, 20.78], [0.0, 2.62, 21.69], [0.0, 0.67, 21.74], [0.0, 5.2, 23.61], [3.18, 3.25, 23.5], [1.59, 2.63, 24.5], [1.59, 0.55, 24.62], [3.18, 10.2, 7.31], [0.0, 8.41, 7.05], [1.59, 7.79, 7.86], [1.59, 5.84, 7.93], [1.59, 10.35, 9.83], [1.59, 8.41, 9.78], [0.0, 7.79, 10.68], [3.18, 5.83, 10.69], [3.18, 10.37, 12.53], [3.18, 8.41, 12.53], [1.59, 7.77, 13.45], [1.59, 5.82, 13.45], [1.59, 10.37, 15.29], [1.59, 8.41, 15.29], [0.0, 7.77, 16.21], [0.0, 5.82, 16.21], [3.18, 10.37, 18.04], [3.18, 8.41, 18.04], [1.59, 7.77, 18.96], [1.59, 5.82, 18.96], [1.59, 0.01, 20.81], [1.59, 8.43, 20.78], [0.0, 7.77, 21.67], [3.18, 5.83, 21.75], [0.0, 0.04, 23.59], [3.18, 8.46, 23.46], [1.59, 7.93, 24.41], [1.59, 5.91, 24.54], [-0.0, 4.6, 39.1], [1.59, 2.87, 38.2], [1.59, 4.6, 36.28], [-0.0, 2.88, 35.32], [1.59, 6.34, 33.4], [-0.0, 4.61, 32.43], [3.18, 6.37, 30.54], [1.59, 4.65, 29.6], [3.18, 4.7, 27.64], [1.59, 2.85, 27.09], [-0.0, 1.14, 39.1], [1.59, 9.78, 38.2], [1.59, 1.15, 36.28], [-0.0, 9.79, 35.32], [1.59, 2.88, 33.4], [-0.0, 1.16, 32.43], [3.18, 2.88, 30.56], [1.59, 1.11, 29.61], [3.18, 1.02, 27.64], [1.59, 9.83, 26.5], [-0.0, 8.05, 39.1], [1.59, 6.33, 38.2], [1.59, 8.06, 36.28], [-0.0, 6.33, 35.32], [1.59, 9.79, 33.4], [-0.0, 8.07, 32.43], [3.18, 9.77, 30.55], [1.59, 8.07, 29.54], [3.18, 8.09, 27.55], [1.59, 6.33, 26.58]], "largest_force_eV_per_A": 0.054}, "notes_on_the_results": {"warnings": ["Alone, the slab of NbP has rearranged, moving an atom of Nb by 1.9 Å. Its bare levels are that slab's, and the work is measured against it.", "The new slab is one more start, and not a search of the face's reconstructions, and the second joined cell is one more placing. A lower joined cell would have a higher work, and could have another line-up and dipole. The comparison with measurements had each search's own bare slabs and joined cell, so it doesn't test a work that is found this way."]}, "run_times": ["structure search with the learned potential PET-MAD and D3 (86 atoms): 119 s on 16 vCPUs (AMD EPYC).", "r²SCAN+rVV10 potentials and edges of a bulk crystal in our DFT code (4 atoms): 6 s on 16 vCPUs (Intel Xeon).", "HSE06 band edges of a bulk crystal in our DFT code (4 atoms): 9 s on 16 vCPUs (Intel Xeon).", "r²SCAN+rVV10 relaxation of a slab in our DFT code, 3 runs (30 to 86 atoms): 35 to 162 s each on 16 vCPUs (AMD EPYC).", "r²SCAN+rVV10 single point of a slab in our DFT code, 3 runs (30 to 86 atoms): 17 to 145 s each on 16 vCPUs (AMD EPYC).", "r²SCAN+rVV10 single point of a slab in our DFT code, 2 runs (86 atoms): 120 to 130 s each on 16 vCPUs (AMD EPYC).", "r²SCAN+rVV10 single point of a slab in our DFT code, 3 runs (30 to 56 atoms): 36 to 138 s each on 8 vCPUs (AMD EPYC, Intel Xeon).", "potentials and band edges of a bulk crystal in our DFT code, in r²SCAN+rVV10 (4 atoms): 4 s on 16 vCPUs (AMD EPYC).", "r²SCAN+rVV10 relaxation of a slab in our DFT code (30 atoms): 49 s on 8 vCPUs (AMD EPYC).", "search of a film's placings with the learned potential PET-MAD and D3 (86 atoms): 39 s on 16 vCPUs (AMD EPYC).", "r²SCAN+rVV10 relaxation of a slab in our DFT code (86 atoms): 257 s on 16 vCPUs (AMD EPYC).", "HSE06 band edges of GaN, at listed points and over the zone, in our DFT code (4 atoms): 8 s on 16 vCPUs (AMD EPYC)."]}